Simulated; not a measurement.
{"series": "Adsorption of the compounds MCp2 on hydroxylated wurtzite ZnO(10-10), with 3.0 terminal OH, 3.0 bridging OH and 3.0 H₂O per nm²", "what_changes": "the central atom M", "about": "These values are gathered from the members' own records, and the series may have further members that aren't given here. A pair of members is compared in the methods that have both. The methods disagree on it if two put it in opposite orders, each by more than any stated margin, and it's otherwise too close to tell if one is within that margin. Signs are counted likewise. A percentage is null where the mean size is within the margin. Agreement between methods doesn't show that they're right.", "quantities": [{"quantity": "adsorption energy, in eV", "methods_and_checks": ["Plane-wave PAW DFT, with one adsorbate in a periodic slab's cell. A learned potential proposed the poses, r²SCAN+rVV10 relaxed the best, and the other functionals took its lowest structure, which they relaxed again on metals and left as it was elsewhere, so another form may be lower in them. Each value is for the lowest structure found in which the adsorbate stays whole, counted from the clean slab and the free adsorbate, and is negative for binding. A member that reacted in every start, or in effect in its lowest structure, is missing. Reactions weren't searched for and no barrier was calculated, so a member with no remark on a lower product may be only metastable too. Members can also differ in their cell, as each one's coverage shows, and unlike surfaces in their slab's thickness and in how fully they're ended."], "members": [{"member": "MgCp2", "note": "0.7 per nm²; Mg bonded to the surface's O at 1.95 Å, with 6 Mg–C bonds much stretched, with 1 O–H bond of the slab opened; its class is unchecked against measurements; its own record has a doubt", "r²SCAN+rVV10": -1.33, "rev-vdW-DF2": -1.09, "RPBE-D3": -1.42, "HSE06-D3": -1.4}, {"member": "CoCp2", "note": "0.7 per nm²; no bond to the surface; on a denser k-mesh than usual; this state may have a partly filled band, so its energy may depend more than usual on the coverage; its class is unchecked against measurements; its own record has a doubt", "r²SCAN+rVV10": -0.76, "rev-vdW-DF2": -0.76, "RPBE-D3": -0.81}, {"member": "RuCp2", "note": "0.7 per nm²; no bond to the surface; its class is unchecked against measurements", "r²SCAN+rVV10": -0.74, "rev-vdW-DF2": -0.55, "RPBE-D3": -0.7, "HSE06-D3": -0.72, "ωB97M-V": -0.75}], "agreement": {"margin": 0.05, "all methods": {"on_each_member's_sign": {"agree": 3, "disagree": 0}, "on_each_pair's_order": {"agree": 2, "disagree": 0, "too_close_to_tell": 1}}, "rev-vdW-DF2 against r²SCAN+rVV10": {"on_each_member's_sign": {"agree": 3, "disagree": 0}, "on_each_pair's_order": {"agree": 2, "disagree": 0, "too_close_to_tell": 1}, "mean_difference": 0.143, "mean_absolute_difference_as_percent_of_the_mean_size": 15.2, "mean_absolute_difference_in_changes_between_members_as_percent_of_their_mean_size": 40.7}, "RPBE-D3 against r²SCAN+rVV10": {"on_each_member's_sign": {"agree": 3, "disagree": 0}, "on_each_pair's_order": {"agree": 2, "disagree": 0, "too_close_to_tell": 1}, "mean_difference": -0.0333, "mean_absolute_difference_as_percent_of_the_mean_size": 6.4, "mean_absolute_difference_in_changes_between_members_as_percent_of_their_mean_size": 22.0}, "HSE06-D3 against r²SCAN+rVV10": {"on_each_member's_sign": {"agree": 2, "disagree": 0}, "on_each_pair's_order": {"agree": 1, "disagree": 0}, "mean_difference": -0.025, "mean_absolute_difference_as_percent_of_the_mean_size": 4.3, "mean_absolute_difference_in_changes_between_members_as_percent_of_their_mean_size": 15.3}}}]}